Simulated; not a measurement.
{"property": "local vibrational modes of a defect", "host": "4H-SiC", "formula": "SiC", "defect": "P on a site of C paired with an interstitial O", "symbol": "P_C–O_i", "charge": "-1", "space_group_of_the_host": "P6_3mc", "series": ["Local modes of an interstitial O paired with another defect, in 4H-SiC", "Local modes of P_C–O_i in 4H-SiC, by charge", "Local modes of P_C–O_i(-1) across hosts"], "method": "Every value is calculated by DFT, and not measured, in the plane-wave PAW program VASP 6.6.1, and is in the meta-GGA r²SCAN unless it's under another method's name. The cell has 96 sites, on the lattice of r²SCAN in our DFT code, with one mean-value k-point, a cutoff of 500 eV and the PAW files C_GW_new, O_GW_new, P_GW and Si. Its charge has a uniform background, and its forces no correction for that. Each run began with a rough one in PBEsol, from neutral atoms, whose mismatch in charge can set off a BRMIX warning there. The form and spin that it starts from were the lowest at this charge in HSE06, in a search of many sites, shapes and spins in our DFT code, on an earlier build, in which this charge is stable for some Fermi levels. That leaves out states whose carrier spreads into the host's bands. Such a search misses a lower form in about 4% of cases. r²SCAN relaxed that start, and moved the light atom (O#1) by ±0.02 Å along three axes. The other force constants began as the perfect supercell's in r²SCAN, with guessed springs for new bonds. Those that a local mode needs were then calculated, by further moves along it, until at least 95% of it lay along calculated moves. That analysis is by our own code. To compare methods, the screened hybrid HSE06 and the GGAs PBEsol and RPBE were each set to relax the defect in that cell, and to move it there along the highest of those modes, up to three (only the highest of a degenerate set), allowing for a small change in their shape. All keep that one lattice. Each method's own would change its values. There is no dispersion term, spin–orbit coupling, temperature or zero-point expansion of the lattice.", "lab_check": "For modes of heavier atoms, r²SCAN passed a check against 45 measured lines in semiconductors, with none in an oxide. It found no mode for one. Its harmonic values of the rest were 2.0% off on average and 9% at worst, and its changes between defects in one host were 8% off, with the right sign in 269 of the 270 that were over 3%. HSE06 was about 2% off, and PBEsol and RPBE 3 to 4% too low. Over both H and heavier atoms, 45 isotope shifts were 4.6% off. Most of the measured lines were read in abstracts, reviews and tables, and no mode in a gap of the host's bands was among them.", "known_error": "In 95 defects in oxides, nitrides and other crystals with wide gaps, a cell of about twice this size changed local modes by 0.5% on average and 2.6% at most, but for one that relaxed otherwise. A 2×2×2 k-mesh changed those of about 120 defects by 0.2% on average and 3% at most. Harder PAW files at 950 eV changed 115 defects' modes by 0.5% on average and 7% at most. Moving every atom changed three defects' by at most 0.2%. A mode near a band's edge can count as local in one cell and not in another, and one can be missed if it's weakly localised, above all in a gap, or if it lies mostly on a displaced neighbour. Under 1,000 cm⁻¹ HSE06's values, which come from its forces, are now and then rough. ", "definitions": "A local mode here lies outside the perfect crystal's phonon bands (over 1% above their top, or in a gap and 2.5% clear of them), and has at least 30% of its kinetic energy on the light atoms and their neighbours. The defect's other atoms may have modes of their own, which are given apart, and only where they were calculated and lie over 2% above the bands. The point group is that of the atoms within about 3 Å of the defect, to 0.05 Å. Modes that it makes degenerate are given as one, at their mean, since the cell's shape and its k-points can split them, and can lower the point group too. Wavenumbers are harmonic unless they're called anharmonic, and are for each element's commonest isotope. Whether a mode shows in infrared absorption or Raman scattering isn't calculated. A light atom's force constants and own wavenumbers are with every other atom held, along its three principal axes, and aren't lines of a spectrum. Its quartiles are those of the wavenumbers among which its kinetic energy along that axis is shared once all atoms move. Inside the host's bands these are rough, since they rest mostly on the perfect crystal's force constants, and are no sharp lines. A small v is a vacancy.", "notes": ["In the search r²SCAN preferred a somewhat different structure, so in r²SCAN this one may be metastable."], "structure_in_r²SCAN": {"shape": "One P lies on a 4-fold site of C, with 4 Si at 2.14 to 2.18 Å. One O lies between the sites, with 3 Si at 1.65 to 1.73 Å. Those two atoms are 3.83 Å apart.", "point_group": "Cs", "atoms_Å": {"O#1": "0.000 0.000 0.000", "Si#2": "-0.002 -1.580 -0.461", "Si#3": "1.452 0.762 -0.533", "Si#4": "-1.454 0.761 -0.532", "P#5": "-0.003 -3.643 -1.180", "C#6": "-1.620 0.818 1.415", "C#7": "1.618 0.819 1.415", "C#8": "-0.002 1.833 -1.294"}, "largest_force_left_eV/Å": 0.007}, "electrons_in_r²SCAN": {"net_spin_μB": 0, "least_gap_within_one_spin_at_the_k_point_eV": 2.77, "energies_of_other_net_spins_above_it_unrelaxed_eV": {"2 μB": 2.88}}, "top_of_the_host's_phonon_bands_in_r²SCAN": "956 cm⁻¹, from the force constants of a perfect cell of 160 sites. Those lack the long-range field of the longest longitudinal optical waves, which may lie higher, or in a gap. Without that field a gap among the optical bands can also close, and a mode in it then isn't listed.", "local_modes": [{"r²SCAN_wavenumber_cm⁻¹": 1022, "degeneracy": 1, "lies": "7% above the host's phonon bands", "motion": "It mainly stretches Si#2–O#1.", "shares_of_its_kinetic_energy": {"O#1": 0.43, "C#8": 0.18, "Si#2": 0.09, "C#7": 0.09, "C#6": 0.08}, "moves_for_a_longest_of_1": {"O#1": "0.01 0.99 0.15", "Si#2": "0.00 -0.33 -0.10", "C#6": "0.42 -0.14 -0.21", "C#7": "-0.44 -0.15 -0.23", "C#8": "0.00 -0.50 0.57"}, "changes_of_bonds_with_those_moves": {"O#1–Si#2": 1.34, "O#1–Si#3": -0.43, "O#1–Si#4": -0.41}, "direction_of_O#1's_move": "81° from the c axis", "isotopes_in_r²SCAN": [{"change": "¹⁸O in place of ¹⁶O at O#1", "wavenumber_cm⁻¹": 1001, "shift_cm⁻¹": -21.4}, {"change": "¹³C in place of ¹²C at C#8", "wavenumber_cm⁻¹": 1016, "shift_cm⁻¹": -6.0}], "by_method_cm⁻¹": {"r²SCAN": 1022, "HSE06": 1025, "PBEsol": 988, "RPBE": 994}, "methods'_range_as_%_of_their_mean": 3.7}], "modes_above_the_bands_on_the_defect's_other_atoms": [{"r²SCAN_wavenumber_cm⁻¹": 984, "atom_with_the_largest_share": "C (24%), 2.3 Å from the nearest light atom, with Si at 1.82 Å, Si at 1.90 Å, Si at 1.90 Å and Si at 1.96 Å"}, {"r²SCAN_wavenumber_cm⁻¹": 982, "atom_with_the_largest_share": "C (27%), 2.3 Å from the nearest light atom, with Si at 1.82 Å, Si at 1.90 Å, Si at 1.90 Å and Si at 1.96 Å"}], "light_atoms_in_r²SCAN": [{"atom": "O#1", "neighbours_Å": {"Si#2": 1.645, "Si#3": 1.724, "Si#4": 1.725}, "principal_axes": [{"axis": "-0.01 -1.00 -0.08", "force_constant_eV/Å²": 39.8, "own_wavenumber_cm⁻¹": 822, "quartiles_cm⁻¹": [560, 840, 1020]}, {"axis": "-1.00 0.01 0.00", "force_constant_eV/Å²": 31.8, "own_wavenumber_cm⁻¹": 735, "quartiles_cm⁻¹": [600, 630, 940]}, {"axis": "0.00 -0.08 1.00", "force_constant_eV/Å²": 16.4, "own_wavenumber_cm⁻¹": 528, "quartiles_cm⁻¹": [330, 470, 530]}]}], "bonds_by_method_Å": {"O#1–Si#2": {"r²SCAN": 1.645, "HSE06": 1.645, "PBEsol": 1.66, "RPBE": 1.662}}, "host_crystal": {"primitive_cell_Å": ["3.0779 0.0000 0.0000", "-1.5390 2.6655 0.0000", "0.0000 0.0000 10.0772"], "supercell_matrices": {"96 sites": [[4, 2, 0], [-2, 2, 0], [1, 2, 1]]}}, "run_times": ["r²SCAN relaxation, force constants and local modes, in VASP, in the small cell (97 atoms): 2,783 s on 16 vCPUs (AMD EPYC).", "HSE06 relaxation and displacements, in VASP, in the small cell (97 atoms): 1,030 s on 32 vCPUs (AMD EPYC).", "PBEsol relaxation and displacements, in VASP, in the small cell (97 atoms): 244 s on 16 vCPUs (AMD EPYC).", "RPBE relaxation and displacements, in VASP, in the small cell (97 atoms): 200 s on 16 vCPUs (AMD EPYC).", "r²SCAN single point at another spin, in VASP, in the small cell (97 atoms): 215 s on 16 vCPUs (AMD EPYC)."]}